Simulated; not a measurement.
{"formula": "K2UO2Se2", "space_group": "C2/m", "property": "effective masses", "method": {"name": "r²SCAN without spin–orbit coupling or phonons, as the bare bands' conductivity masses, averaged over each edge's carriers at 300 K", "program": "The DFT code and BoltzTraP2 26.3.1"}, "notes": ["A carrier's mass is the harmonic mean over directions.", "The distance to the next band is the least at one k-point, among the states within 0.1 eV of the edge.", "Values are capped at 50 mₑ. A heavier mass is only rough, and the interpolation's noise can make it far too light.", "In reality an actinide's 5f bands are much changed by spin–orbit coupling and by correlation, which are left out, so the figures for any edge that is made of them are only a rough guide.", "Coordinates of k are in the reciprocal axes of the conventional cell.", "The remaining notes are on the crystal's structure and ground state.", "The gap in r²SCAN is typically 20 to 30% too narrow, by our tests.", "With spin–orbit coupling a gap in r²SCAN is usually too narrow, so it needn't be nearer the real one than the gap without."], "caution": "Some of these results are doubtful; see the notes after them.", "values": {"electron_mass_mₑ": 10, "electron_masses_by_direction_mₑ": {"along b": 3.5, "at 12° from c": "over 50", "at 12° from the normal to the bc plane": "over 50"}, "electron_density_of_states_mass_mₑ": 26, "effective_density_of_conduction_states_at_300_K_per_cm3": 3.3e+21, "conduction_bottom_at": "zone-boundary point k = (0.5, 0.5, −0.5)", "distance_to_the_next_conduction_band_eV": 0.0, "hole_mass_mₑ": 3.7, "hole_masses_by_direction_mₑ": {"at 5° from c": 2.0, "along b": 4.7, "at 5° from the normal to the bc plane": 8.3}, "hole_density_of_states_mass_mₑ": 10, "effective_density_of_valence_states_at_300_K_per_cm3": 8.3e+20, "valence_top_at": "near k = (0.01, 0.32, 0)", "distance_to_the_next_valence_band_eV": 0.16}, "structure": {"cell": {"a": 12.731, "b": 4.216, "c": 7.569, "beta": 120.9}, "sites": [["K", "4i", 0.1837, 0, 0.7121], ["U", "2a", 0, 0, 0], ["O", "4i", 0.1603, 0, 0.0703], ["Se", "4i", 0.4531, 0, 0.7154]], "relaxed_in": "r²SCAN", "starting_structure": "a guess, made by putting other elements into another crystal's structure, and relaxing or resizing it with learned potentials"}, "ground_state": {"method": "r²SCAN", "program": "dft", "energy_above_hull_meV_per_atom": 0, "magnetic_order": "none"}, "notes_on_the_results": {"notes": ["Electrons, whose edge lies at the zone-boundary point k = (0.5, 0.5, −0.5): 3.51 mₑ along b, 110 at 12° from c and 400 at 12° from the normal to the bc plane, with a harmonic mean of 10.1. Their density-of-states mass, with all bands and valleys, is 25.9 mₑ. At the edge's own wavevector, the next band lies 0.05 eV higher. Among the states within 0.1 eV of the edge, that vertical distance falls to zero.", "The valence band comes within 0.02 eV of its top at the zone-boundary point k = (0, 0, 0.5) too."], "on_the_method": {"known_error": "We have no test on bands as narrow as its electrons' and holes', whose masses depend strongly on the functional, and whose real carriers often hop as small polarons."}}, "run_times": {"this_property": ["r²SCAN single point with band energies, 2 runs (7 atoms, 60 k-points): 7 s (bands at 1 k-point) and 16 s (bands at 88 k-points) on 4 vCPUs (Intel Xeon).", "r²SCAN single point with band energies, 4 runs (7 atoms, 60 k-points): from 14 s (bands at 302 k-points) to 26 s (bands at 320 k-points) on 16 vCPUs (Intel Xeon), summing to 68 s.", "BoltzTraP2, band interpolation and Boltzmann transport (7 atoms, 7 bands, 615 irreducible k-points): 13 s on 4 vCPUs (AMD EPYC).", "Together these used 21 vCPU-minutes."]}}